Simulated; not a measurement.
{"series": "Ions by the loss of F from GeFₙI, in the gas", "what_changes": "the number of F ligands, n", "about": "These values are gathered from the members' own records, and the series may have further members that aren't given here. A pair of members is compared in the methods that have both. The methods disagree on it if two put it in opposite orders, each by more than any stated margin, and it's otherwise too close to tell if one is within that margin. Signs are counted likewise. A percentage is null where the mean size is within the margin. Agreement between methods doesn't show that they're right.", "quantities": [{"quantity": "the threshold at 0 K of dissociative attachment, with the electron on what is lost, in eV", "methods_and_checks": ["A threshold is the least energy that an electron has to bring for the parts at rest, with no barrier or resonance calculated, and a negative one means that the step gives out energy. Single points in PySCF, in a triple-zeta basis with diffuse functions (quadruple zeta for CCSD(T)), on ωB97X-D3(BJ) structures, with a shared spin–orbit shift and, unless the value is vertical, zero-point energy. A member may never have been made. Each ion has the lowest form that any start reached. Other isomers weren't searched for, and may lie lower. Thresholds of attachment aren't checked against measurements."], "members": [{"member": "e⁻ + GeFI → GeI + F⁻", "ωB97M-V": 1.93, "PBE0-D3(BJ)": 1.92, "r²SCAN-D4": 1.99, "B2GP-PLYP-D3(BJ)": 1.89, "CCSD(T)": 1.92}, {"member": "e⁻ + GeF3I → GeF2I + F⁻", "ωB97M-V": 1.7, "PBE0-D3(BJ)": 1.69, "r²SCAN-D4": 1.71, "B2GP-PLYP-D3(BJ)": 1.74, "CCSD(T)": 1.88}], "agreement": {"margin": 0.05, "all methods": {"on_each_member's_sign": {"agree": 2, "disagree": 0}, "on_each_pair's_order": {"agree": 0, "disagree": 0, "too_close_to_tell": 1}}, "PBE0-D3(BJ) against ωB97M-V": {"on_each_member's_sign": {"agree": 2, "disagree": 0}, "on_each_pair's_order": {"agree": 1, "disagree": 0}, "mean_difference": -0.01, "mean_absolute_difference_as_percent_of_the_mean_size": 0.6, "mean_absolute_difference_in_changes_between_members_as_percent_of_their_mean_size": 0.0}, "r²SCAN-D4 against ωB97M-V": {"on_each_member's_sign": {"agree": 2, "disagree": 0}, "on_each_pair's_order": {"agree": 1, "disagree": 0}, "mean_difference": 0.035, "mean_absolute_difference_as_percent_of_the_mean_size": 1.9, "mean_absolute_difference_in_changes_between_members_as_percent_of_their_mean_size": 21.7}, "B2GP-PLYP-D3(BJ) against ωB97M-V": {"on_each_member's_sign": {"agree": 2, "disagree": 0}, "on_each_pair's_order": {"agree": 1, "disagree": 0}, "mean_difference": 0.0, "mean_absolute_difference_as_percent_of_the_mean_size": 2.2, "mean_absolute_difference_in_changes_between_members_as_percent_of_their_mean_size": 34.8}, "CCSD(T) against ωB97M-V": {"on_each_member's_sign": {"agree": 2, "disagree": 0}, "on_each_pair's_order": {"agree": 0, "disagree": 0, "too_close_to_tell": 1}, "mean_difference": 0.085, "mean_absolute_difference_as_percent_of_the_mean_size": 5.2, "mean_absolute_difference_in_changes_between_members_as_percent_of_their_mean_size": 82.6}}}]}